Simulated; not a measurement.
{"formula": "K2Cd3O4", "space_group": "C2/c", "property": "Bader charges", "method": {"name": "r²SCAN, with Bader's analysis of the density", "program": "our DFT code", "known_error": "In our tests on over 100 crystals, our DFT code's and VASP's mean charges of an element differed by 0.01 e in the median, and by about 0.3 e at most, in perchlorates, where our DFT code's match a calculation with all the electrons."}, "notes": ["A Bader charge is not an oxidation state: in a salt it's usually smaller, and in an alloy it also counts how the atoms share the space.", "Our own script averages the atoms' charges, and gives any maximum of the density on a bond between two like atoms of a non-metal or metalloid to those atoms.", "The remaining notes are on the crystal's structure and ground state.", "The gap of an oxide of Zn, Cd, In or tetravalent Sn in r²SCAN is often half the real one."], "values": {"mean_charges_e": {"K": 0.82, "Cd": 1.12, "O": -1.25}, "mean_basin_volumes_Å3": {"K": 19.3, "Cd": 17.8, "O": 15.8}}, "structure": {"cell": {"a": 15.845, "b": 6.34, "c": 6.44, "beta": 106.19}, "sites": [["K", "8f", 0.1041, 0.0838, 0.4421], ["Cd", "4e", 0, 0.5429, 0.25], ["Cd", "8f", 0.1883, 0.3971, 0.095], ["O", "8f", 0.0518, 0.2908, 0.0621], ["O", "8f", 0.1978, 0.3094, 0.7674]], "relaxed_in": "r²SCAN", "starting_structure": "a guess, made by putting other elements into another crystal's structure, and relaxing or resizing it with learned potentials"}, "ground_state": {"method": "r²SCAN", "program": "our DFT code", "energy_above_hull_meV_per_atom": 15, "magnetic_order": "none"}, "run_times": {"this_property": ["Our DFT code, r²SCAN single point with Bader charges (18 atoms, 120 k-points): 17 s on 16 vCPUs (Intel Xeon)."]}}